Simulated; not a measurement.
{"material": "amorphous Ge₂₃Sb₁₅Se₄₃.₄S₁₈.₆", "family": "chalcogenide glasses", "design": {"Ge": 23, "As": 0, "Sb": 15, "Si": 0, "Ga": 0, "chalcogens": {"Se": 70, "S": 30}}, "nominal_atomic_percent": {"Ge": 23, "Sb": 15, "Se": 43.4, "S": 18.6}, "method": "One small cell of this glass, which a learned potential quenched from the melt. r²SCAN-D3 in the DFT code relaxed the atoms without spin, in a cell whose volume the potential had set, and HSE06 was run on the result. A gap lies between a cell's highest filled and lowest empty levels at Γ. The gap without tail states leaves about four orbitals per hundred atoms out of each band. The formation energy is from the elements' crystals, with no correction. The quench is many orders of magnitude faster than any real melt's, and the glass has no hydrogen or pores, so a deposited film may be denser or lighter. This composition may crystallise or unmix when it is really melted. In tests r²SCAN-D3 lowered the potential's resting cells by 20 to 75 meV/atom, so the potential's structures are approximate.", "check_against_measurements": "None of these values has been checked against measurements.", "atoms_in_the_cell": {"Ge": 19, "S": 15, "Sb": 12, "Se": 35}, "shows_crystalline_order": false, "formation_energy_ev_per_atom": -0.211, "r2scan_gap_ev": 0.786, "r2scan_gap_without_tail_states_ev": 1.728, "hse06_gap_ev": 1.174, "hse06_gap_without_tail_states_ev": 2.226, "relaxation": {"converged": true, "steps": 37, "energy_change_ev": -3.487, "largest_force_left_ev_per_angstrom": 0.053}, "structure_from_the_learned_potential": {"cubic_cell_side_angstrom": 13.426, "positions_angstrom": {"Ge": [[11.241, 6.031, 8.216], [2.076, 3.511, 2.797], [10.389, 0.069, 8.943], [13.178, 8.123, 5.699], [0.576, 11.19, 12.858], [4.003, 5.166, 10.525], [1.052, 11.339, 5.063], [13.35, 0.066, 10.991], [5.838, 6.245, 7.592], [9.015, 6.074, 2.807], [2.147, 1.213, 5.395], [7.866, 9.037, 0.892], [5.753, 7.846, 9.581], [7.177, 0.686, 0.196], [8.605, 12.414, 2.46], [6.659, 12.569, 7.728], [12.186, 5.337, 4.361], [4.165, 10.468, 7.804], [9.516, 13.117, 5.803]], "S": [[10.585, 1.241, 7.033], [4.151, 0.291, 5.083], [11.416, 1.16, 10.619], [6.176, 9.809, 13.09], [1.105, 11.751, 7.253], [0.752, 6.561, 4.464], [2.166, 3.436, 5.027], [3.306, 1.967, 1.762], [2.93, 10.35, 4.376], [13.173, 11.26, 10.765], [9.748, 11.06, 6.729], [4.357, 9.528, 9.954], [9.546, 9.497, 12.918], [12.666, 10.116, 0.858], [10.336, 13.1, 3.724]], "Sb": [[1.228, 8.913, 1.715], [0.471, 0.694, 7.475], [3.442, 12.446, 3.124], [7.852, 10.702, 11.538], [9.151, 6.634, 10.794], [13.379, 3.946, 13.146], [5.495, 6.248, 3.848], [4.86, 3.704, 0.946], [1.668, 5.968, 7.784], [5.678, 1.834, 10.871], [8.13, 3.943, 5.302], [11.514, 7.065, 0.059]], "Se": [[7.98, 6.674, 4.936], [1.677, 1.04, 9.732], [6.83, 0.625, 2.54], [9.174, 12.824, 0.146], [2.626, 10.082, 13.268], [3.586, 3.277, 12.0], [10.972, 7.25, 6.16], [10.872, 4.558, 13.049], [11.113, 11.278, 8.451], [6.477, 10.335, 6.957], [12.574, 10.081, 4.517], [8.039, 8.745, 9.575], [8.045, 10.14, 3.007], [5.695, 3.731, 4.46], [5.3, 13.243, 12.459], [3.158, 5.492, 1.939], [5.69, 6.46, 11.547], [7.526, 2.775, 12.532], [11.127, 7.187, 2.741], [7.249, 0.402, 5.793], [4.694, 4.25, 8.446], [9.118, 5.066, 8.71], [0.63, 6.625, 0.217], [11.561, 7.421, 10.125], [4.497, 12.883, 8.526], [7.585, 6.63, 0.993], [13.188, 3.367, 2.274], [4.255, 7.122, 5.988], [0.921, 13.339, 3.64], [1.949, 6.286, 10.363], [8.066, 13.362, 9.556], [12.931, 4.417, 7.931], [9.248, 3.735, 2.977], [0.896, 8.47, 7.706], [0.629, 0.109, 13.269]]}}, "structure_relaxed_by_dft": {"cubic_cell_side_angstrom": 13.426, "positions_angstrom": {"Ge": [[11.379, 5.687, 8.532], [2.253, 3.387, 2.896], [10.292, 0.589, 8.618], [13.001, 7.96, 5.921], [2.518, 11.272, 0.571], [4.008, 5.03, 10.519], [0.734, 11.216, 5.061], [12.873, 0.475, 10.908], [5.715, 6.093, 7.497], [8.996, 6.142, 3.034], [2.155, 0.805, 5.318], [8.153, 9.117, 0.723], [5.798, 7.66, 9.504], [7.197, 0.49, 13.316], [8.702, 12.498, 2.172], [6.577, 12.91, 7.286], [12.156, 5.075, 4.551], [4.255, 10.65, 7.819], [9.412, 0.17, 5.468]], "S": [[10.473, 1.742, 6.716], [4.017, 13.177, 4.797], [11.199, 1.837, 10.204], [6.255, 9.703, 13.164], [1.073, 11.546, 7.236], [0.702, 6.372, 4.842], [2.19, 3.077, 5.081], [3.576, 1.959, 1.794], [2.412, 9.909, 4.375], [12.079, 11.846, 10.814], [9.625, 11.687, 6.354], [4.976, 9.681, 10.058], [9.544, 9.311, 12.444], [0.314, 10.779, 1.202], [10.181, 0.268, 3.343]], "Sb": [[0.981, 8.642, 2.106], [0.449, 0.493, 7.376], [3.958, 11.341, 3.052], [7.473, 10.421, 11.148], [9.156, 6.587, 10.917], [0.083, 3.508, 13.182], [5.239, 6.903, 3.908], [4.809, 3.857, 0.81], [1.738, 5.936, 7.804], [5.911, 1.584, 10.394], [7.622, 4.538, 5.754], [11.433, 6.658, 0.104]], "Se": [[7.85, 7.117, 4.96], [1.488, 0.835, 9.738], [6.594, 0.213, 2.162], [9.274, 12.758, 13.309], [3.335, 8.879, 1.047], [3.531, 3.23, 11.991], [10.92, 6.801, 6.405], [10.989, 4.128, 13.183], [11.184, 11.823, 8.697], [6.501, 10.67, 6.712], [12.224, 9.84, 4.753], [8.118, 8.39, 9.298], [8.677, 10.173, 2.799], [5.448, 4.367, 4.355], [5.464, 13.003, 11.961], [3.079, 5.482, 2.073], [5.85, 6.213, 11.454], [7.472, 2.617, 12.377], [11.221, 6.956, 2.93], [7.142, 0.984, 5.513], [4.477, 4.136, 8.375], [9.281, 4.716, 9.017], [0.479, 6.902, 13.414], [11.584, 7.304, 10.264], [4.496, 13.221, 8.343], [7.747, 6.753, 1.122], [13.393, 3.233, 2.358], [4.241, 7.57, 6.23], [0.416, 13.263, 3.924], [2.268, 6.573, 10.309], [7.98, 0.06, 9.267], [13.167, 4.226, 8.278], [9.088, 3.882, 3.491], [0.687, 8.336, 7.925], [13.215, 0.915, 13.195]]}}, "run_times": ["a learned potential's quench at 0.5 K/ps in LAMMPS, 4 melts to a run, 4 runs (399 to 401 atoms): 5,970 to 8,384 s each on 4 vCPUs (AMD EPYC).", "a learned potential's quench of 6 small cells in LAMMPS (81 atoms): 233 s on 4 vCPUs (AMD EPYC).", "r²SCAN-D3 relaxation, 6 runs (79 to 81 atoms): 71 to 382 s each on 16 vCPUs (AMD EPYC).", "r²SCAN-D3 single point, 6 runs (79 to 81 atoms): 9 to 21 s each on 16 vCPUs (AMD EPYC, Intel Xeon).", "HSE06 single point, 6 runs (79 to 81 atoms): 26 to 41 s each on 16 vCPUs (AMD EPYC, Intel Xeon)."]}